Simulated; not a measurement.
{"formula": "SrSn3I8", "space_group": "R-3m", "property": "band gap", "method": {"name": "HSE06, without phonons or spin–orbit coupling, but for the values that name the coupling", "program": "dft", "known_error": "In our tests on 31 oxides and halides of Zn, Cd, Ga, In, Ge, Sn or Sb, HSE06's gap was nearly always narrower than the measured one, by 0.55 eV on average."}, "notes": ["The change that spin–orbit coupling makes to the gap is from HSE06 made self-consistent with it.", "Coordinates of k are in the reciprocal axes of the conventional cell."], "values": {"band_gap_eV": 2.65, "gap_type": "indirect", "valence_top_at": "zone-boundary point k = (0, 0.5, 1)", "conduction_bottom_at": "zone-boundary point k = (0, 0, 1.5)", "least_direct_gap_eV": 2.74, "least_direct_gap_at": "zone-boundary point k = (0, 0, 1.5)", "band_gap_with_spin_orbit_eV": 2.52, "least_direct_gap_with_spin_orbit_eV": 2.58}, "structure": {"cell": {"a": 9.108, "c": 21.103}, "sites": [["Sr", "3a", 0, 0, 0], ["Sn", "9e", 0.5, 0, 0], ["I", "6c", 0, 0, 0.2466], ["I", "18h", 0.1631, 0.8369, 0.5795]], "relaxed_in": "r²SCAN+rVV10", "starting_structure": "a guess, made by putting other elements into another crystal's structure, and relaxing or resizing it with learned potentials"}, "ground_state": {"method": "r²SCAN+rVV10", "program": "dft", "energy_above_hull_meV_per_atom": 7, "band_gap_eV": 2.26, "band_gap_with_spin_orbit_eV": 2.15, "magnetic_order": "none"}, "run_times": {"this_property": ["HSE06 single point with band energies (12 atoms, 3×3×3 k-mesh, bands at 5 k-points): 66 s on 16 vCPUs (Intel Xeon).", "HSE06 single point (12 atoms, 2×2×2 k-mesh): 16 s on 16 vCPUs (Intel Xeon).", "HSE06+SOC single point (12 atoms, 2×2×2 k-mesh): 46 s on 16 vCPUs (Intel Xeon).", "Together these used 34 vCPU-minutes."]}}